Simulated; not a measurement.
{"series": "Wet etching by OH⁻, with 3 further water molecules: Si–F, with H or SiH₃ on the centre", "what_changes": "the number of SiH₃ groups on the centre", "about": "These values are gathered from the members' own records, and the series may have further members that aren't given here. A pair of members is compared in the methods that have both. The methods disagree on it if two put it in opposite orders, each by more than any stated margin, and it's otherwise too close to tell if one is within that margin. Signs are counted likewise. A percentage is null where the mean size is within the margin. Agreement between methods doesn't show that they're right.", "quantities": [{"quantity": "the free-energy barrier at 25 °C, in kJ/mol, as the largest rise from the separate reactants, their complex or an intermediate", "methods_and_checks": ["Each cluster is a free molecule, whose name gives the bond that breaks after a dash, or as atoms 1 and 2 of its SMILES, and one step's rate isn't a film's etch rate. The functionals' values are def2-TZVPD single points by PySCF 2.15.1, in SMD water unless another continuum is named, on B3LYP-D4's structures, which a learned potential proposed, and with B3LYP-D4's vibrations. Any CCSD(T) is Psi4 1.11's DLPNO, with MP2's correction to the basis limit and ωB97M-V's solvation. The separate reactants are the cluster alone, and the etchant with its waters, each at 1 mol/L but for water, which is pure. Every method's barrier is along the path whose top is the lowest found by ωB97M-V, though it may start from a minimum beside that path, and every method's highest free energy is on that same path, which needn't be the lowest by the other methods. These calculations missed their check against measurements. ωB97M-V's barriers are 13 kJ/mol (17%) off on average for molecules in water, and order 49 of 53 clearly different pairs rightly, but its differences are about as far off as the measured ones are large. Against films' etch rates it's 27 kJ/mol (30%) off for Si, Ge and their compounds, and 44 (54%) too low for metals' oxides. It orders only 24 of 35 clear pairs of films rightly, and wrongly makes nitride faster than silica in dilute HF, and Ge slower than Si in H₂O₂.", "Water's own path also runs in such a bath, so a barrier above water's doesn't mean that this etchant slows the step."], "members": [{"member": "SiH₃–F", "note": "Associative. Its record lists a doubt.", "ωB97M-V": 30.9, "PBE0-D3(BJ)": 31.4, "r²SCAN-D4": 29.4, "LC-ωPBE-D3(BJ)": 33.1, "CCSD(T)": 32.0, "ωB97M-V in C-PCM": 34.8}, {"member": "SiH₂(SiH₃)–F", "note": "Associative. Its record lists a doubt.", "ωB97M-V": 34.5, "PBE0-D3(BJ)": 35.0, "r²SCAN-D4": 32.9, "LC-ωPBE-D3(BJ)": 36.7, "CCSD(T)": 35.8, "ωB97M-V in C-PCM": 40.7}, {"member": "SiH(SiH₃)₂–F", "note": "Associative. Its record lists a doubt.", "ωB97M-V": 33.8, "PBE0-D3(BJ)": 38.0, "r²SCAN-D4": 33.5, "LC-ωPBE-D3(BJ)": 37.8, "CCSD(T)": 41.6, "ωB97M-V in C-PCM": 35.8}, {"member": "Si(SiH₃)₃–F", "note": "Associative. Its record lists a doubt.", "ωB97M-V": 19.3, "PBE0-D3(BJ)": 25.5, "r²SCAN-D4": 21.9, "LC-ωPBE-D3(BJ)": 23.0, "CCSD(T)": 28.2, "ωB97M-V in C-PCM": 19.2}], "agreement": {"margin": 4.0, "all methods": {"on_each_member's_sign": {"agree": 4, "disagree": 0}, "on_each_pair's_order": {"agree": 2, "disagree": 1, "too_close_to_tell": 3}}, "PBE0-D3(BJ) against ωB97M-V": {"on_each_member's_sign": {"agree": 4, "disagree": 0}, "on_each_pair's_order": {"agree": 3, "disagree": 0, "too_close_to_tell": 3}, "mean_difference": 2.85, "mean_absolute_difference_as_percent_of_the_mean_size": 9.6, "mean_absolute_difference_in_changes_between_members_as_percent_of_their_mean_size": 42.9}, "r²SCAN-D4 against ωB97M-V": {"on_each_member's_sign": {"agree": 4, "disagree": 0}, "on_each_pair's_order": {"agree": 3, "disagree": 0, "too_close_to_tell": 3}, "mean_difference": -0.2, "mean_absolute_difference_as_percent_of_the_mean_size": 5.1, "mean_absolute_difference_in_changes_between_members_as_percent_of_their_mean_size": 28.5}, "LC-ωPBE-D3(BJ) against ωB97M-V": {"on_each_member's_sign": {"agree": 4, "disagree": 0}, "on_each_pair's_order": {"agree": 3, "disagree": 0, "too_close_to_tell": 3}, "mean_difference": 3.03, "mean_absolute_difference_as_percent_of_the_mean_size": 10.2, "mean_absolute_difference_in_changes_between_members_as_percent_of_their_mean_size": 14.2}, "CCSD(T) against ωB97M-V": {"on_each_member's_sign": {"agree": 4, "disagree": 0}, "on_each_pair's_order": {"agree": 2, "disagree": 0, "too_close_to_tell": 4}, "mean_difference": 4.78, "mean_absolute_difference_as_percent_of_the_mean_size": 16.1, "mean_absolute_difference_in_changes_between_members_as_percent_of_their_mean_size": 61.6}, "ωB97M-V in C-PCM against ωB97M-V": {"on_each_member's_sign": {"agree": 4, "disagree": 0}, "on_each_pair's_order": {"agree": 3, "disagree": 0, "too_close_to_tell": 3}, "mean_difference": 3.0, "mean_absolute_difference_as_percent_of_the_mean_size": 10.3, "mean_absolute_difference_in_changes_between_members_as_percent_of_their_mean_size": 42.9}}}, {"quantity": "the path's highest free energy above the separate reactants at 25 °C, in kJ/mol", "methods_and_checks": ["Each cluster is a free molecule, whose name gives the bond that breaks after a dash, or as atoms 1 and 2 of its SMILES, and one step's rate isn't a film's etch rate. The functionals' values are def2-TZVPD single points by PySCF 2.15.1, in SMD water unless another continuum is named, on B3LYP-D4's structures, which a learned potential proposed, and with B3LYP-D4's vibrations. Any CCSD(T) is Psi4 1.11's DLPNO, with MP2's correction to the basis limit and ωB97M-V's solvation. The separate reactants are the cluster alone, and the etchant with its waters, each at 1 mol/L but for water, which is pure. Every method's barrier is along the path whose top is the lowest found by ωB97M-V, though it may start from a minimum beside that path, and every method's highest free energy is on that same path, which needn't be the lowest by the other methods. These calculations missed their check against measurements. ωB97M-V's barriers are 13 kJ/mol (17%) off on average for molecules in water, and order 49 of 53 clearly different pairs rightly, but its differences are about as far off as the measured ones are large. Against films' etch rates it's 27 kJ/mol (30%) off for Si, Ge and their compounds, and 44 (54%) too low for metals' oxides. It orders only 24 of 35 clear pairs of films rightly, and wrongly makes nitride faster than silica in dilute HF, and Ge slower than Si in H₂O₂.", "Water's own path also runs in such a bath, so a barrier above water's doesn't mean that this etchant slows the step."], "members": [{"member": "SiH₃–F", "ωB97M-V": 30.9, "PBE0-D3(BJ)": 31.4, "r²SCAN-D4": 29.4, "LC-ωPBE-D3(BJ)": 33.1, "CCSD(T)": 32.0, "ωB97M-V in C-PCM": 34.8}, {"member": "SiH₂(SiH₃)–F", "ωB97M-V": 34.5, "PBE0-D3(BJ)": 35.0, "r²SCAN-D4": 32.9, "LC-ωPBE-D3(BJ)": 36.7, "CCSD(T)": 35.8, "ωB97M-V in C-PCM": 40.7}, {"member": "SiH(SiH₃)₂–F", "ωB97M-V": 33.8, "PBE0-D3(BJ)": 38.0, "r²SCAN-D4": 33.5, "LC-ωPBE-D3(BJ)": 37.8, "CCSD(T)": 41.6, "ωB97M-V in C-PCM": 35.8}, {"member": "Si(SiH₃)₃–F", "ωB97M-V": 19.3, "PBE0-D3(BJ)": 25.5, "r²SCAN-D4": 21.9, "LC-ωPBE-D3(BJ)": 23.0, "CCSD(T)": 28.2, "ωB97M-V in C-PCM": 19.2}], "agreement": {"margin": 4.0, "all methods": {"on_each_member's_sign": {"agree": 4, "disagree": 0}, "on_each_pair's_order": {"agree": 2, "disagree": 1, "too_close_to_tell": 3}}, "PBE0-D3(BJ) against ωB97M-V": {"on_each_member's_sign": {"agree": 4, "disagree": 0}, "on_each_pair's_order": {"agree": 3, "disagree": 0, "too_close_to_tell": 3}, "mean_difference": 2.85, "mean_absolute_difference_as_percent_of_the_mean_size": 9.6, "mean_absolute_difference_in_changes_between_members_as_percent_of_their_mean_size": 42.9}, "r²SCAN-D4 against ωB97M-V": {"on_each_member's_sign": {"agree": 4, "disagree": 0}, "on_each_pair's_order": {"agree": 3, "disagree": 0, "too_close_to_tell": 3}, "mean_difference": -0.2, "mean_absolute_difference_as_percent_of_the_mean_size": 5.1, "mean_absolute_difference_in_changes_between_members_as_percent_of_their_mean_size": 28.5}, "LC-ωPBE-D3(BJ) against ωB97M-V": {"on_each_member's_sign": {"agree": 4, "disagree": 0}, "on_each_pair's_order": {"agree": 3, "disagree": 0, "too_close_to_tell": 3}, "mean_difference": 3.03, "mean_absolute_difference_as_percent_of_the_mean_size": 10.2, "mean_absolute_difference_in_changes_between_members_as_percent_of_their_mean_size": 14.2}, "CCSD(T) against ωB97M-V": {"on_each_member's_sign": {"agree": 4, "disagree": 0}, "on_each_pair's_order": {"agree": 2, "disagree": 0, "too_close_to_tell": 4}, "mean_difference": 4.78, "mean_absolute_difference_as_percent_of_the_mean_size": 16.1, "mean_absolute_difference_in_changes_between_members_as_percent_of_their_mean_size": 61.6}, "ωB97M-V in C-PCM against ωB97M-V": {"on_each_member's_sign": {"agree": 4, "disagree": 0}, "on_each_pair's_order": {"agree": 3, "disagree": 0, "too_close_to_tell": 3}, "mean_difference": 3.0, "mean_absolute_difference_as_percent_of_the_mean_size": 10.3, "mean_absolute_difference_in_changes_between_members_as_percent_of_their_mean_size": 42.9}}}]}